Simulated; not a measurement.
{"material": "Pm-3m PdCu₃(100) on Pm-3m TlCl(100)", "family": "metals on semiconductors and insulators", "design": {"substrate": "TlCl", "film": "PdCu3", "fit": 1}, "method": "One abrupt interface between two stoichiometric slabs in vacuum, at 0 K, with the film strained to the substrate. Indices are on the axes of each space group's standard setting. Each crystal was relaxed beforehand in r²SCAN+rVV10 in VASP. The learned potential PET-MAD ranked its faces and endings, and with D3 chose the arrangement, and but for magnetic metals and some other magnets set the film's thinning and inner displacements and each slab's far face, which DFT holds as they are. r²SCAN+rVV10 in our DFT code (PAW, 480 eV, dipole correction) relaxed up to 6 Å on each side of the interface, and the same atoms of each slab alone, for up to three pairs of endings. The values are those of the pair with the highest work of separation less the cost of its two cuts, which is the potential's less what the bare slabs gain in DFT. Band edges are those of the unstrained bulk crystals in HSE06, plus any spin–orbit shift, lined up by the atoms' potentials in each slab's middle, and followed to the interface along any field there. The spin–orbit shifts of TlCl are HSE06's own, on that build. They're how far the whole zone's edges move, against the mean potential, when the coupling is turned on.", "check_against_measurements": {"summary": "The barriers were compared with published measurements on 249 pairs, whatever face was measured and with a pair's two barriers related by its measured gap, and were 0.45 eV off for electrons and 0.53 for holes (root mean square), with the largest misses on wide gaps. Their differences between two substrates under one metal beat predicting none, though for electrons only narrowly without the gaps of over 5 eV, but those between two metals on one substrate didn't: they were 0.44 eV off against 0.38, though 70% of those measured at 0.2 eV or more had the right sign. The works were compared with those of 62 pairs, mostly from liquid drops on ceramics or glass and then raised by 28% (the median by which the solid metals' calculated surface energies exceed their liquids' measured surface tensions), and were 0.76 J/m² too high on average, most of all on nitrides, SiC and diamond, and their differences were worse than predicting none (1.04 against 0.54 J/m²). The dipole is unchecked. Where two metals' barriers were calculated to differ by 0.65 eV or more, the measured difference was typically a third of that, so a ranking of metals is the calculation's, and may not hold in real contacts. The 25 electron barriers that were calculated at 0.6 eV or less, with 1.5 eV or more for holes, were 0.5 eV too low on average. About a fifth of the library was added after this comparison: most of its magnets, ordered alloys and semimetals, every crystal of over 24 atoms, and those with Pr, Nd or a noble gas. Eleven electron barriers with those metals, seven of them Cr's, were then 0.77 eV off, or 0.43 without Cr on BN, which was 2.2 eV too low. Three more were stopped unfinished.", "properties": {"electron barrier": {"bar": "missed, with an error in a change of substrate of 0.63 eV, against a bar of 0.40 and 1.31 for predicting no change", "least_change_taken_as_resolved": "0.65 eV"}, "hole barrier": {"bar": "missed, with an error in a change of substrate of 0.80 eV, against a bar of 0.40 and 1.71 for predicting no change", "least_change_taken_as_resolved": "0.8 eV"}}, "failed": {"a barrier's change between two metals on one substrate": "an error of 0.44 eV, against a bar of 0.40 and 0.38 for predicting no change", "work of separation": "an error in a change of 1.04 J/m², against a bar of 0.45 and 0.54 for predicting no change"}}, "known_limit": "Against measurements of liquid metals on crystals with a gap, this method's works of separation did worse than predicting no change. They are those of ideal, clean faces, and can be many times the measured ones, above all on diamond, SiC and nitrides.", "warnings": ["Nothing tests how far the two crystals would react in time, or whether this interface could be grown. Other faces, endings or oxygen contents can give very different values."], "caution": "Some of these results are doubtful; see the notes after them.", "substrate": {"formula": "TlCl", "space_group": "Pm-3m", "lattice_lengths_A": [3.796, 3.796, 3.796], "face": "(100)", "cells_in_the_ending": 2, "outer_planes_before_relaxing": "Tl, Cl₂ at 1.9 Å", "on_the_relaxed_bare_face": "each element's outermost atom lies at a depth of 0.0 Å for Tl and 1.5 Å for Cl", "hse06_gap_eV": 2.22, "r2scan_rvv10_gap_without_spin_orbit_coupling_eV": 2.37, "spin_orbit_coupling_included": true, "bare_ionisation_energy_eV": 5.14, "bare_electron_affinity_eV": 2.92}, "film": {"formula": "PdCu3", "space_group": "Pm-3m", "lattice_lengths_A": [3.665, 3.665, 3.665], "face": "(100)", "cells_in_the_ending": 1, "outer_planes_before_relaxing": "PdCu, Cu₂ at 1.8 Å", "on_the_relaxed_bare_face": "each element's outermost atom lies at a depth of 0.0 Å for Pd and 0.2 Å for Cu", "note": "The lattice lengths are the unstrained crystal's, and the bare levels the strained film's.", "bare_work_function_eV": 4.93}, "fit": "2 cells of PdCu₃(100) on 2 of TlCl(100), with [01-1] along [011], in 28.8 Å² and 52 atoms; the film is strained by +3.6% and +3.6% in the plane and −5.1% along its normal", "values": {"electron_barrier_eV": 0.84, "hole_barrier_eV": 1.38, "work_of_separation_J_per_m2": 0.75, "shortest_distance_across_A": 2.71, "interface_dipole_eV": 1.18}, "standard_errors": {}, "definitions": {"electron_barrier_eV": "The substrate's conduction edge less the Fermi level.", "hole_barrier_eV": "The Fermi level less the substrate's valence edge.", "work_of_separation_J_per_m2": "The energy to part the interface into two relaxed slabs, with the film still strained.", "shortest_distance_across_A": "The shortest distance between an atom of the substrate and one of the film.", "interface_dipole_eV": "How far joining raises the film's levels against the substrate's, from where a common vacuum level puts them."}, "search": ["the learned potential PET-MAD, with D3's dispersion, relaxed 32 placings of 2 pairs of endings, and has a work of separation of 0.75 J/m² for this one", "TlCl(100) is made neutral by a partly filled outer plane, and ends, before relaxing and in 2 cells of its face, in Tl, Cl₂ at 1.9 Å", "PdCu₃ ends, before relaxing and in one cell of its face, in PdCu, Cu₂ at 1.8 Å"], "other_endings": ["in the same DFT with PdCu₃ ending in Cu₂, PdCu at 1.8 Å, which ranks 0.12 J/m² behind: electron barrier 0.80 eV, hole barrier 1.42 eV, dipole +0.87 eV and work of separation 0.63 J/m², with a bare work function of 4.59 eV for PdCu₃ and Cu–Tl nearest across (its joined cell's furthest atom, of Tl, moved 0.50 Å)"], "bonding": "shortest distance across 2.71 Å (Cu–Tl, the film's atom first); contacts within 1.17 times their covalent radii and 0.7 Å of both atoms' shortest: Cu–Tl 6.9 per nm² at 2.71–3.21 Å, Pd–Tl 6.9 per nm² at 2.82–2.83 Å", "structure": {"cell_A": [[3.796, 3.796, 0.0], [-3.796, 3.796, 0.0], [0.0, 0.0, 46.08]], "symbols": "Tl Cl Cl Tl Tl Cl Cl Tl Tl Cl Cl Tl Tl Cl Cl Tl Tl Cl Cl Tl Cu Cu Pd Cu Cu Cu Pd Cu Cu Cu Pd Cu Cu Cu Pd Cu Cu Cu Pd Cu Cu Cu Pd Cu Cu Cu Pd Cu Cu Cu Pd Cu", "substrate_atoms": 20, "positions_from_the_learned_potential_A": [[-3.79, 3.79, 6.91], [-1.9, 5.69, 8.4], [-1.89, 1.91, 8.4], [3.79, 3.8, 10.63], [0.0, 3.8, 10.09], [-1.9, 5.69, 12.3], [1.9, 5.69, 12.3], [0.0, 0.0, 14.2], [-0.0, 3.8, 14.2], [-1.9, 5.69, 16.1], [1.9, 5.69, 16.1], [0.0, 0.0, 18.0], [-0.0, 3.8, 18.0], [-1.89, 5.69, 19.92], [1.9, 5.69, 19.92], [-0.0, 7.58, 22.09], [-0.01, 3.79, 21.6], [-1.88, 5.66, 23.79], [-1.87, 1.91, 23.8], [0.09, 3.77, 25.11], [-1.32, 1.87, 39.17], [0.58, 3.77, 39.17], [0.58, 5.67, 37.5], [2.48, 3.77, 37.5], [-1.31, 1.87, 35.76], [0.58, 3.77, 35.76], [0.58, 5.67, 34.05], [2.48, 3.77, 34.05], [-1.31, 1.87, 32.31], [0.58, 3.77, 32.31], [0.58, 5.67, 30.6], [2.48, 3.77, 30.63], [-1.31, 1.84, 28.87], [0.61, 3.77, 28.87], [0.59, 5.68, 27.1], [2.48, 3.77, 27.22], [-1.32, 5.67, 39.17], [-3.22, 3.77, 39.17], [0.58, 1.87, 37.5], [-1.32, 3.77, 37.5], [-1.31, 5.67, 35.76], [-3.21, 3.77, 35.76], [0.58, 1.87, 34.05], [-1.31, 3.77, 34.05], [-1.31, 5.67, 32.31], [-3.21, 3.77, 32.31], [0.59, 1.87, 30.6], [-1.31, 3.77, 30.57], [-1.31, 5.7, 28.87], [-3.25, 3.77, 28.87], [0.59, 1.86, 27.11], [-1.35, 3.77, 27.36]], "relaxed_positions_A": [[-3.79, 3.79, 6.91], [-1.9, 5.69, 8.4], [-1.89, 1.91, 8.4], [3.79, 3.8, 10.63], [0.0, 3.8, 10.09], [-1.9, 5.69, 12.3], [1.9, 5.69, 12.3], [0.0, 0.0, 14.2], [0.0, 3.8, 14.2], [-1.9, 5.69, 16.1], [1.9, 5.69, 16.1], [0.0, 0.0, 18.0], [0.0, 3.8, 18.0], [-1.9, 5.68, 19.88], [1.9, 5.69, 19.88], [-0.0, 7.58, 22.08], [-0.01, 3.79, 21.58], [-1.89, 5.67, 23.72], [-1.89, 1.9, 23.73], [0.1, 3.77, 25.07], [-1.31, 1.87, 39.19], [0.58, 3.77, 39.19], [0.59, 5.67, 37.51], [2.48, 3.77, 37.51], [-1.31, 1.87, 35.78], [0.59, 3.77, 35.78], [0.59, 5.67, 34.06], [2.49, 3.77, 34.06], [-1.31, 1.87, 32.33], [0.59, 3.77, 32.33], [0.59, 5.67, 30.6], [2.48, 3.77, 30.63], [-1.31, 1.84, 28.87], [0.62, 3.77, 28.86], [0.59, 5.68, 27.1], [2.49, 3.77, 27.21], [-1.31, 5.67, 39.19], [-3.21, 3.77, 39.19], [0.59, 1.87, 37.51], [-1.31, 3.77, 37.51], [-1.31, 5.67, 35.78], [-3.21, 3.77, 35.78], [0.59, 1.87, 34.06], [-1.31, 3.77, 34.06], [-1.31, 5.67, 32.33], [-3.21, 3.77, 32.33], [0.59, 1.87, 30.6], [-1.31, 3.77, 30.58], [-1.31, 5.71, 28.87], [-3.25, 3.77, 28.87], [0.59, 1.87, 27.1], [-1.35, 3.77, 27.36]], "largest_force_eV_per_A": 0.047}, "notes_on_the_results": {"warnings": ["TlCl's bare levels, and so the dipole, are those of its partly filled plane, and may be far from a real surface's. So may the line-up, where the crystals hardly bond.", "The comparison with measurements had no search of the whole zone, and took every spin–orbit shift from r²SCAN, so it doesn't test how the edges of TlCl are found here."]}, "run_times": ["structure search with the learned potential PET-MAD and D3 (52 atoms): 141 s on 16 vCPUs (AMD EPYC).", "r²SCAN+rVV10 potentials and edges of a bulk crystal in our DFT code (2 atoms): 4 s on 16 vCPUs (AMD EPYC).", "HSE06 band edges of a bulk crystal in our DFT code (2 atoms): 4 s on 16 vCPUs (AMD EPYC).", "r²SCAN+rVV10 relaxation of a slab in our DFT code, 5 runs (20 to 52 atoms): 36 to 145 s each on 16 vCPUs (AMD EPYC, Intel Xeon).", "r²SCAN+rVV10 single point of a slab in our DFT code, 5 runs (20 to 52 atoms): 25 to 184 s each on 16 vCPUs (Intel Xeon).", "HSE06 band edges of TlCl, at listed points and over the zone, in our DFT code (2 atoms): 6 s on 16 vCPUs (AMD EPYC).", "HSE06 band edges of TlCl over the zone, without and with spin–orbit coupling, each started from r²SCAN, in our DFT code (2 atoms): 19 s on 16 vCPUs (Intel Xeon)."]}